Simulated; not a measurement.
{"material": "P-1 Te₃SeO₈(001) on R-3m TlSbTe₂(10-14)", "family": "junctions of semiconductors and insulators", "design": {"substrate": "TlSbTe2", "film": "Te3SeO8", "fit": 1}, "method": "One abrupt interface between two stoichiometric slabs in vacuum, at 0 K, with the film strained to the substrate. Indices are on the axes of each space group's standard setting. Each crystal was relaxed beforehand in r²SCAN+rVV10 in VASP. The learned potential PET-MAD ranked its faces and endings, and with D3 chose the arrangement, and but for magnetic metals and some other magnets set the film's thinning and inner displacements and each slab's far face, which DFT holds as they are. r²SCAN+rVV10 in our DFT code (PAW, 480 eV, dipole correction) relaxed up to 6 Å on each side of the interface, and the same atoms of each slab alone, for up to three pairs of endings. The values are those of the pair with the highest work of separation less the cost of its two cuts, which is the potential's less what the bare slabs gain in DFT. Band edges are those of the unstrained bulk crystals in HSE06, plus any spin–orbit shift, lined up by the atoms' potentials in each slab's middle, and followed to the interface along any field there. The spin–orbit shifts of TlSbTe₂ are HSE06's own, on that build. They're how far the whole zone's edges move, against the mean potential, when the coupling is turned on. The spin–orbit shifts of Te₃SeO₈ are from r²SCAN in VASP.", "check_against_measurements": {"summary": "The valence offsets were compared with published measurements on 103 pairs, whatever face was measured, and the conduction offsets on 40, many of them derived from measured gaps. They were 0.91 and 0.93 eV off (root mean square). Half of the valence offsets were within 0.38 eV, but 19 missed by over 1 eV, and the worst by 3.9 eV. Sorted afterwards, those with a face that is said to be made neutral by a partly filled plane, or with a warning of a field, did no better than predicting no change, and those with a gap of over 6 eV were about 1.2 eV off. The work and the dipole are unchecked. About a fifth of the library was added after this comparison: most of its magnets, ordered alloys and semimetals, every crystal of over 24 atoms, and those with Pr, Nd or a noble gas.", "properties": {"valence offset": {"bar": "missed, with a mean error in a change of 0.92 eV, against a bar of 0.35 and 1.76 for predicting no change", "least_change_taken_as_resolved": "0.95 eV"}, "conduction offset": {"bar": "missed, with a mean error in a change of 0.70 eV, against a bar of 0.35 and 1.42 for predicting no change", "least_change_taken_as_resolved": "0.95 eV"}}}, "known_limit": "Our DFT code often warns that a k-mesh, which is shifted off Γ, lacks the crystal's symmetry. For 107 bulk crystals with that warning, the HSE06 gaps were within 0.1 eV of VASP's. Its effect on the slabs is untested.", "warnings": ["Nothing tests how far the two crystals would react in time, or whether this interface could be grown. Other faces, endings or oxygen contents can give very different values."], "caution": "Some of these results are doubtful; see the notes after them.", "substrate": {"formula": "TlSbTe2", "space_group": "R-3m", "lattice_lengths_A": [4.449, 4.449, 23.265], "face": "(10-14)", "cells_in_the_ending": 1, "outer_planes_before_relaxing": "TlSbTe₂, TlSbTe₂ at 3.3 Å", "on_the_relaxed_bare_face": "each element's outermost atom lies at a depth of 0.0 Å for Te, 0.0 Å for Tl and 0.3 Å for Sb", "hse06_gap_eV": null, "r2scan_rvv10_gap_without_spin_orbit_coupling_eV": 0.17, "spin_orbit_coupling_included": true, "bare_ionisation_energy_eV": null, "bare_electron_affinity_eV": null}, "film": {"formula": "Te3SeO8", "space_group": "P-1", "lattice_lengths_A": [4.82, 6.884, 11.48], "face": "(001)", "cells_in_the_ending": 1, "outer_planes_before_relaxing": "SeO, O at 0.8 Å, TeO₂ at 1.5 Å, TeO₂ at 2.8 Å", "on_the_relaxed_bare_face": "each element's outermost atom lies at a depth of 0.0 Å for O, 0.2 Å for Se and 1.3 Å for Te", "note": "The lattice lengths are the unstrained crystal's, and the bare levels the strained film's.", "hse06_gap_eV": 3.9, "r2scan_rvv10_gap_without_spin_orbit_coupling_eV": 3.23, "spin_orbit_coupling_included": true, "bare_ionisation_energy_eV": 6.78, "bare_electron_affinity_eV": 2.88}, "fit": "4 cells of Te₃SeO₈(001) on 3 of TlSbTe₂(10-14), with [100] along [20-2-1], in 124.1 Å² and 276 atoms; the film is strained by +3.3% and −3.5% in the plane and +0.0% along its normal", "values": {"valence_offset_eV": null, "conduction_offset_eV": null, "work_of_separation_J_per_m2": 0.28, "shortest_distance_across_A": 3.28, "interface_dipole_eV": 0.0, "alignment": null}, "standard_errors": {}, "definitions": {"valence_offset_eV": "The film's valence edge less the substrate's.", "conduction_offset_eV": "The film's conduction edge less the substrate's.", "work_of_separation_J_per_m2": "The energy to part the interface into two relaxed slabs, with the film still strained.", "shortest_distance_across_A": "The shortest distance between an atom of the substrate and one of the film.", "interface_dipole_eV": "How far joining raises the film's levels against the substrate's, from where a common vacuum level puts them."}, "search": ["the learned potential PET-MAD, with D3's dispersion, relaxed 32 placings, and has a work of separation of 0.29 J/m² for this one", "TlSbTe₂ ends, before relaxing and in one cell of its face, in TlSbTe₂, TlSbTe₂ at 3.3 Å", "Te₃SeO₈ ends, before relaxing and in one cell of its face, in SeO, O at 0.8 Å, TeO₂ at 1.5 Å, TeO₂ at 2.8 Å"], "other_endings": [], "bonding": "shortest distance across 3.28 Å (O–Tl, the film's atom first); contacts within 1.17 times their covalent radii and 0.7 Å of both atoms' shortest: none", "structure": {"cell_A": [[0.0, 9.302, 0.0], [-13.346, 0.0, 0.0], [0.0, 0.0, 57.6]], "symbols": "Te Tl Sb Te Te Tl Sb Te Te Tl Sb Te Te Tl Sb Te Te Tl Sb Te Te Tl Sb Te Te Tl Sb Te Te Tl Sb Te Te Tl Sb Te Te Tl Sb Te Te Tl Sb Te Te Tl Sb Te Te Tl Sb Te Te Tl Sb Te Te Tl Sb Te Te Tl Sb Te Te Tl Sb Te Te Tl Sb Te Te Tl Sb Te Te Tl Sb Te Te Tl Sb Te O Se O Te O O Te O O Te O O O O Te O O Te O O Te O Se O O Se O Te O O Te O O Te O O O O Te O O Te O O Te O Se O O Se O Te O O Te O O Te O O O O Te O O Te O O Te O Se O O Se O Te O O Te O O Te O O O O Te O O Te O O Te O Se O O Se O Te O O Te O O Te O O O O Te O O Te O O Te O Se O O Se O Te O O Te O O Te O O O O Te O O Te O O Te O Se O O Se O Te O O Te O O Te O O O O Te O O Te O O Te O Se O O Se O Te O O Te O O Te O O O O Te O O Te O O Te O Se O", "substrate_atoms": 84, "positions_from_the_learned_potential_A": [[-6.68, 8.53, 7.28], [-8.9, 5.96, 7.31], [-8.9, 1.21, 7.56], [-6.68, 3.54, 7.52], [-8.9, 1.36, 10.41], [-6.68, 8.14, 10.56], [-6.68, 3.58, 10.44], [-8.9, 5.65, 10.64], [-6.67, 3.3, 13.67], [-8.9, 0.79, 13.79], [-8.9, 5.44, 13.79], [-6.67, 7.58, 13.91], [-8.9, 5.43, 16.88], [-6.67, 2.92, 17.0], [-6.67, 7.57, 17.0], [-8.9, 0.41, 17.13], [-6.67, 7.56, 20.09], [-8.9, 5.05, 20.22], [-8.9, 0.4, 20.22], [-6.67, 2.54, 20.34], [-8.91, 0.12, 23.34], [-6.68, 6.91, 23.52], [-6.69, 2.2, 23.62], [-8.91, 4.41, 23.62], [-6.73, 2.26, 26.55], [-8.91, 8.97, 26.66], [-8.94, 4.49, 26.47], [-6.66, 6.49, 26.8], [-2.23, 8.53, 7.28], [-4.45, 5.96, 7.31], [-4.45, 1.21, 7.56], [-2.23, 3.54, 7.52], [-4.46, 1.36, 10.41], [-2.23, 8.14, 10.56], [-2.23, 3.58, 10.44], [-4.45, 5.65, 10.64], [-2.22, 3.3, 13.67], [-4.45, 0.79, 13.79], [-4.45, 5.44, 13.79], [-2.22, 7.58, 13.91], [-4.45, 5.43, 16.88], [-2.22, 2.92, 17.0], [-2.22, 7.57, 17.0], [-4.45, 0.41, 17.13], [-2.22, 7.56, 20.09], [-4.45, 5.05, 20.22], [-4.45, 0.4, 20.22], [-2.22, 2.54, 20.34], [-4.47, 0.13, 23.37], [-2.24, 6.93, 23.4], [-2.21, 2.16, 23.57], [-4.46, 4.4, 23.64], [-2.21, 2.16, 26.44], [-4.52, 9.11, 26.73], [-4.42, 4.54, 26.48], [-2.19, 6.55, 26.57], [-11.13, 8.53, 7.28], [-0.0, 5.96, 7.31], [-0.0, 1.21, 7.56], [-11.13, 3.54, 7.52], [-0.01, 1.36, 10.41], [-11.12, 8.14, 10.56], [-11.13, 3.58, 10.44], [-0.0, 5.65, 10.64], [-11.12, 3.3, 13.67], [-13.35, 0.79, 13.79], [-13.35, 5.44, 13.79], [-11.12, 7.58, 13.91], [-13.35, 5.43, 16.88], [-11.12, 2.92, 17.0], [-11.12, 7.57, 17.0], [-13.35, 0.41, 17.13], [-11.12, 7.56, 20.09], [-13.35, 5.05, 20.22], [-13.35, 0.4, 20.22], [-11.12, 2.54, 20.34], [-0.01, 0.13, 23.36], [-11.14, 6.92, 23.41], [-11.15, 2.18, 23.56], [-0.02, 4.38, 23.61], [-11.12, 2.22, 26.46], [-13.27, 9.22, 27.42], [-0.02, 4.54, 26.46], [-11.22, 6.58, 26.58], [-2.35, 7.82, 50.32], [-3.49, 6.57, 50.06], [-4.88, 7.4, 49.49], [-7.62, 6.44, 48.97], [-6.63, 4.82, 48.91], [-2.9, 5.81, 48.66], [-5.24, 3.96, 47.66], [-2.14, 8.28, 47.52], [-6.59, 7.27, 47.41], [-2.39, 6.74, 46.34], [-4.25, 7.2, 46.33], [-6.16, 4.71, 46.03], [-1.88, 7.91, 44.9], [-3.76, 5.42, 44.6], [-5.61, 5.87, 44.6], [-1.46, 5.32, 43.53], [-5.89, 4.35, 43.41], [-2.81, 8.6, 43.27], [-5.09, 6.79, 42.31], [-1.39, 7.78, 42.07], [-7.1, 3.8, 42.02], [-3.11, 5.18, 41.45], [-4.49, 6.06, 40.88], [-5.64, 4.86, 40.59], [-7.34, 2.87, 39.15], [-1.81, 8.63, 38.87], [-3.19, 4.86, 38.29], [-5.87, 3.91, 37.72], [-4.92, 6.91, 37.67], [-7.89, 5.58, 37.44], [-3.5, 6.08, 36.47], [-7.09, 3.36, 36.33], [-4.84, 4.71, 36.21], [-7.36, 6.49, 35.15], [-2.54, 4.62, 35.14], [-4.42, 6.78, 34.84], [-6.81, 3.02, 33.72], [-2.05, 7.49, 33.4], [-3.91, 7.95, 33.41], [-6.37, 5.1, 32.35], [-4.16, 6.42, 32.21], [-7.74, 3.78, 32.09], [-3.4, 4.24, 31.09], [-6.34, 7.58, 30.85], [-5.37, 5.94, 30.78], [-8.07, 5.05, 30.31], [-2.81, 8.15, 29.72], [-3.98, 6.93, 29.44], [-9.03, 5.49, 50.32], [-10.16, 4.24, 50.06], [-11.55, 5.07, 49.49], [-0.94, 4.12, 48.97], [-13.3, 2.49, 48.91], [-9.57, 3.49, 48.66], [-11.91, 1.63, 47.66], [-8.81, 5.96, 47.52], [-13.26, 4.95, 47.41], [-9.06, 4.42, 46.34], [-10.92, 4.87, 46.33], [-12.83, 2.38, 46.03], [-8.55, 5.58, 44.9], [-10.43, 3.1, 44.6], [-12.29, 3.55, 44.6], [-8.13, 3.0, 43.53], [-12.57, 2.02, 43.41], [-9.48, 6.28, 43.27], [-11.76, 4.47, 42.31], [-8.06, 5.45, 42.07], [-0.43, 1.48, 42.02], [-9.79, 2.85, 41.45], [-11.16, 3.74, 40.88], [-12.31, 2.53, 40.59], [-0.67, 0.54, 39.15], [-8.49, 6.3, 38.87], [-9.87, 2.53, 38.29], [-12.55, 1.58, 37.72], [-11.6, 4.58, 37.67], [-1.22, 3.25, 37.44], [-10.17, 3.76, 36.47], [-0.42, 1.04, 36.33], [-11.52, 2.38, 36.21], [-0.68, 4.17, 35.15], [-9.21, 2.29, 35.14], [-11.09, 4.46, 34.84], [-0.14, 0.68, 33.7], [-8.73, 5.18, 33.4], [-10.59, 5.64, 33.42], [-13.06, 2.77, 32.32], [-10.85, 4.1, 32.23], [-1.07, 1.44, 32.08], [-10.09, 1.91, 31.12], [-13.02, 5.22, 30.8], [-12.02, 3.61, 30.78], [-1.43, 2.64, 30.22], [-9.48, 5.84, 29.71], [-10.55, 4.52, 29.45], [-2.35, 3.17, 50.32], [-3.49, 1.92, 50.06], [-4.88, 2.75, 49.49], [-7.62, 1.79, 48.97], [-6.63, 0.17, 48.91], [-2.9, 1.16, 48.66], [-5.24, 8.61, 47.66], [-2.14, 3.63, 47.52], [-6.59, 2.62, 47.41], [-2.39, 2.09, 46.34], [-4.25, 2.55, 46.33], [-6.16, 0.06, 46.03], [-1.88, 3.26, 44.9], [-3.76, 0.77, 44.6], [-5.61, 1.22, 44.6], [-1.46, 0.67, 43.53], [-5.89, 9.0, 43.41], [-2.81, 3.95, 43.27], [-5.09, 2.14, 42.31], [-1.39, 3.12, 42.07], [-7.1, 8.45, 42.02], [-3.11, 0.52, 41.45], [-4.49, 1.41, 40.88], [-5.64, 0.21, 40.59], [-7.34, 7.52, 39.15], [-1.81, 3.98, 38.87], [-3.19, 0.21, 38.29], [-5.87, 8.56, 37.72], [-4.92, 2.25, 37.67], [-7.89, 0.93, 37.44], [-3.5, 1.43, 36.47], [-7.09, 8.02, 36.33], [-4.84, 0.06, 36.21], [-7.36, 1.84, 35.15], [-2.54, 9.27, 35.14], [-4.42, 2.13, 34.84], [-6.82, 7.67, 33.71], [-2.06, 2.85, 33.4], [-3.91, 3.31, 33.42], [-6.41, 0.48, 32.33], [-4.18, 1.79, 32.21], [-7.74, 8.42, 32.09], [-3.39, 8.9, 31.12], [-6.36, 2.92, 30.81], [-5.37, 1.3, 30.78], [-8.1, 0.35, 30.23], [-2.81, 3.5, 29.68], [-3.97, 2.25, 29.41], [-9.03, 0.84, 50.32], [-10.16, 8.9, 50.06], [-11.55, 0.42, 49.49], [-0.94, 8.77, 48.97], [-13.3, 7.14, 48.91], [-9.57, 8.14, 48.66], [-11.91, 6.28, 47.66], [-8.81, 1.3, 47.52], [-13.26, 0.3, 47.41], [-9.06, 9.07, 46.34], [-10.92, 0.22, 46.33], [-12.83, 7.03, 46.03], [-8.55, 0.93, 44.9], [-10.43, 7.75, 44.6], [-12.29, 8.2, 44.6], [-8.13, 7.65, 43.53], [-12.57, 6.67, 43.41], [-9.48, 1.63, 43.27], [-11.76, 9.12, 42.31], [-8.06, 0.8, 42.07], [-0.43, 6.13, 42.02], [-9.79, 7.5, 41.45], [-11.16, 8.39, 40.88], [-12.31, 7.18, 40.59], [-0.67, 5.19, 39.15], [-8.49, 1.65, 38.87], [-9.87, 7.18, 38.29], [-12.55, 6.23, 37.72], [-11.6, 9.23, 37.67], [-1.22, 7.9, 37.44], [-10.17, 8.41, 36.47], [-0.42, 5.69, 36.33], [-11.52, 7.03, 36.21], [-0.68, 8.82, 35.15], [-9.21, 6.94, 35.14], [-11.09, 9.11, 34.84], [-0.14, 5.34, 33.71], [-8.73, 0.52, 33.42], [-10.58, 0.99, 33.43], [-13.05, 7.41, 32.33], [-10.84, 8.76, 32.22], [-1.07, 6.08, 32.08], [-10.13, 6.57, 31.11], [-13.05, 0.55, 30.79], [-12.02, 8.24, 30.8], [-1.43, 7.3, 30.26], [-9.48, 1.22, 29.7], [-10.61, 9.26, 29.39]], "relaxed_positions_A": [[-6.68, 8.53, 7.28], [-8.9, 5.96, 7.31], [-8.9, 1.21, 7.56], [-6.68, 3.54, 7.52], [-8.9, 1.36, 10.41], [-6.68, 8.14, 10.56], [-6.68, 3.58, 10.44], [-8.9, 5.65, 10.64], [-6.67, 3.3, 13.67], [-8.9, 0.79, 13.79], [-8.9, 5.44, 13.79], [-6.67, 7.58, 13.91], [-8.9, 5.43, 16.88], [-6.67, 2.92, 17.0], [-6.67, 7.57, 17.0], [-8.9, 0.41, 17.13], [-6.67, 7.56, 20.09], [-8.9, 5.05, 20.22], [-8.9, 0.4, 20.22], [-6.67, 2.54, 20.34], [-8.9, 0.2, 23.34], [-6.67, 7.0, 23.52], [-6.67, 2.28, 23.55], [-8.9, 4.49, 23.58], [-6.71, 2.38, 26.52], [-8.91, 9.05, 26.61], [-8.87, 4.53, 26.42], [-6.65, 6.6, 26.77], [-2.23, 8.53, 7.28], [-4.45, 5.96, 7.31], [-4.45, 1.21, 7.56], [-2.23, 3.54, 7.52], [-4.46, 1.36, 10.41], [-2.23, 8.14, 10.56], [-2.23, 3.58, 10.44], [-4.45, 5.65, 10.64], [-2.22, 3.3, 13.67], [-4.45, 0.79, 13.79], [-4.45, 5.44, 13.79], [-2.22, 7.58, 13.91], [-4.45, 5.43, 16.88], [-2.22, 2.92, 17.0], [-2.22, 7.57, 17.0], [-4.45, 0.41, 17.13], [-2.22, 7.56, 20.09], [-4.45, 5.05, 20.22], [-4.45, 0.4, 20.22], [-2.22, 2.54, 20.34], [-4.46, 0.2, 23.38], [-2.22, 7.0, 23.4], [-2.2, 2.26, 23.54], [-4.45, 4.48, 23.62], [-2.19, 2.3, 26.43], [-4.47, 9.2, 26.71], [-4.41, 4.62, 26.46], [-2.18, 6.65, 26.54], [-11.13, 8.53, 7.28], [-0.0, 5.96, 7.31], [-0.0, 1.21, 7.56], [-11.13, 3.54, 7.52], [-0.01, 1.36, 10.41], [-11.12, 8.14, 10.56], [-11.13, 3.58, 10.44], [-0.0, 5.65, 10.64], [-11.12, 3.3, 13.67], [-13.35, 0.79, 13.79], [-13.35, 5.44, 13.79], [-11.12, 7.58, 13.91], [-13.35, 5.43, 16.88], [-11.12, 2.92, 17.0], [-11.12, 7.57, 17.0], [-13.35, 0.41, 17.13], [-11.12, 7.56, 20.09], [-13.35, 5.05, 20.22], [-13.35, 0.4, 20.22], [-11.12, 2.54, 20.34], [-0.0, 0.2, 23.39], [-11.14, 7.0, 23.44], [-11.15, 2.25, 23.53], [0.0, 4.46, 23.57], [-11.12, 2.35, 26.46], [-13.26, 9.23, 27.22], [0.02, 4.61, 26.42], [-11.21, 6.68, 26.61], [-2.37, 7.82, 50.3], [-3.51, 6.58, 50.04], [-4.9, 7.4, 49.47], [-7.64, 6.45, 48.94], [-6.65, 4.82, 48.89], [-2.92, 5.82, 48.64], [-5.26, 3.96, 47.64], [-2.16, 8.29, 47.5], [-6.61, 7.28, 47.38], [-2.41, 6.75, 46.31], [-4.27, 7.2, 46.3], [-6.18, 4.71, 46.0], [-1.9, 7.92, 44.88], [-3.78, 5.43, 44.58], [-5.64, 5.88, 44.57], [-1.48, 5.33, 43.51], [-5.91, 4.35, 43.39], [-2.83, 8.61, 43.25], [-5.11, 6.8, 42.28], [-1.41, 7.78, 42.05], [-7.12, 3.81, 42.0], [-3.13, 5.18, 41.43], [-4.51, 6.07, 40.85], [-5.66, 4.86, 40.57], [-7.36, 2.87, 39.12], [-1.83, 8.64, 38.85], [-3.22, 4.86, 38.27], [-5.9, 3.91, 37.7], [-4.94, 6.91, 37.64], [-7.91, 5.58, 37.42], [-3.52, 6.09, 36.45], [-7.11, 3.37, 36.31], [-4.86, 4.71, 36.18], [-7.38, 6.5, 35.12], [-2.56, 4.62, 35.11], [-4.44, 6.79, 34.82], [-6.84, 3.0, 33.7], [-2.06, 7.46, 33.41], [-3.91, 7.93, 33.38], [-6.39, 5.1, 32.33], [-4.18, 6.4, 32.22], [-7.74, 3.77, 32.06], [-3.43, 4.22, 31.09], [-6.32, 7.58, 30.86], [-5.38, 5.93, 30.77], [-8.07, 5.05, 30.31], [-2.82, 8.13, 29.7], [-3.95, 6.86, 29.47], [-9.05, 5.5, 50.3], [-10.19, 4.25, 50.04], [-11.58, 5.08, 49.47], [-0.96, 4.12, 48.94], [-13.32, 2.5, 48.89], [-9.6, 3.49, 48.64], [-11.93, 1.64, 47.64], [-8.83, 5.96, 47.5], [-13.28, 4.95, 47.38], [-9.09, 4.42, 46.31], [-10.94, 4.88, 46.3], [-12.85, 2.39, 46.0], [-8.57, 5.59, 44.88], [-10.45, 3.1, 44.58], [-12.31, 3.55, 44.57], [-8.15, 3.0, 43.51], [-12.59, 2.03, 43.39], [-9.5, 6.28, 43.25], [-11.79, 4.47, 42.28], [-8.08, 5.46, 42.05], [-0.45, 1.48, 42.0], [-9.81, 2.86, 41.43], [-11.18, 3.74, 40.85], [-12.33, 2.54, 40.57], [-0.69, 0.55, 39.12], [-8.51, 6.31, 38.85], [-9.89, 2.54, 38.27], [-12.57, 1.59, 37.7], [-11.62, 4.58, 37.64], [-1.24, 3.26, 37.42], [-10.19, 3.76, 36.45], [-0.44, 1.04, 36.31], [-11.54, 2.39, 36.18], [-0.71, 4.17, 35.12], [-9.23, 2.3, 35.11], [-11.11, 4.46, 34.82], [-0.17, 0.67, 33.68], [-8.74, 5.16, 33.41], [-10.59, 5.62, 33.4], [-13.07, 2.77, 32.3], [-10.86, 4.1, 32.22], [-1.06, 1.44, 32.05], [-10.1, 1.91, 31.1], [-13.01, 5.23, 30.8], [-12.03, 3.61, 30.76], [-1.42, 2.68, 30.23], [-9.48, 5.82, 29.68], [-10.55, 4.49, 29.47], [-2.37, 3.17, 50.3], [-3.51, 1.92, 50.04], [-4.9, 2.75, 49.47], [-7.64, 1.8, 48.94], [-6.65, 0.17, 48.89], [-2.92, 1.17, 48.64], [-5.26, 8.61, 47.64], [-2.16, 3.64, 47.5], [-6.61, 2.63, 47.38], [-2.41, 2.1, 46.31], [-4.27, 2.55, 46.3], [-6.18, 0.06, 46.0], [-1.9, 3.26, 44.88], [-3.78, 0.78, 44.58], [-5.64, 1.23, 44.57], [-1.48, 0.68, 43.51], [-5.91, 9.0, 43.39], [-2.83, 3.96, 43.25], [-5.11, 2.15, 42.28], [-1.41, 3.13, 42.05], [-7.12, 8.46, 42.0], [-3.13, 0.53, 41.43], [-4.51, 1.42, 40.85], [-5.66, 0.21, 40.57], [-7.36, 7.52, 39.12], [-1.83, 3.98, 38.85], [-3.22, 0.21, 38.27], [-5.9, 8.56, 37.7], [-4.94, 2.26, 37.64], [-7.91, 0.93, 37.42], [-3.52, 1.44, 36.45], [-7.11, 8.02, 36.31], [-4.86, 0.06, 36.18], [-7.38, 1.85, 35.12], [-2.56, 9.27, 35.11], [-4.44, 2.14, 34.82], [-6.85, 7.66, 33.69], [-2.07, 2.82, 33.41], [-3.91, 3.29, 33.39], [-6.42, 0.47, 32.32], [-4.19, 1.76, 32.22], [-7.74, 8.42, 32.06], [-3.42, 8.88, 31.1], [-6.35, 2.91, 30.82], [-5.38, 1.28, 30.78], [-8.1, 0.36, 30.24], [-2.83, 3.48, 29.68], [-3.95, 2.19, 29.44], [-9.05, 0.85, 50.3], [-10.19, 8.9, 50.04], [-11.58, 0.43, 49.47], [-0.96, 8.77, 48.94], [-13.32, 7.15, 48.89], [-9.6, 8.15, 48.64], [-11.93, 6.29, 47.64], [-8.83, 1.31, 47.5], [-13.28, 0.3, 47.38], [-9.09, 9.08, 46.31], [-10.94, 0.23, 46.3], [-12.85, 7.04, 46.0], [-8.57, 0.94, 44.88], [-10.45, 7.75, 44.58], [-12.31, 8.2, 44.57], [-8.15, 7.65, 43.51], [-12.59, 6.68, 43.39], [-9.5, 1.63, 43.25], [-11.79, 9.12, 42.28], [-8.08, 0.8, 42.05], [-0.45, 6.13, 42.0], [-9.81, 7.51, 41.43], [-11.18, 8.39, 40.85], [-12.33, 7.19, 40.57], [-0.69, 5.2, 39.12], [-8.51, 1.66, 38.85], [-9.89, 7.19, 38.27], [-12.57, 6.24, 37.7], [-11.62, 9.24, 37.64], [-1.24, 7.91, 37.42], [-10.19, 8.41, 36.45], [-0.44, 5.7, 36.31], [-11.54, 7.04, 36.18], [-0.71, 8.82, 35.12], [-9.23, 6.95, 35.11], [-11.11, 9.11, 34.82], [-0.17, 5.32, 33.69], [-8.75, 0.49, 33.42], [-10.59, 0.97, 33.39], [-13.06, 7.41, 32.31], [-10.85, 8.75, 32.2], [-1.06, 6.09, 32.05], [-10.13, 6.58, 31.06], [-13.02, 0.57, 30.81], [-12.03, 8.25, 30.77], [-1.41, 7.34, 30.27], [-9.49, 1.2, 29.69], [-10.62, 9.24, 29.4]], "largest_force_eV_per_A": 0.047}, "notes_on_the_results": {"warnings": ["Over the whole zone, and with spin–orbit coupling, HSE06 leaves TlSbTe₂ next to no gap, so it has no band edges to line up."], "why_null": "Values of hse06_gap_eV, bare_ionisation_energy_eV, bare_electron_affinity_eV, valence_offset_eV, conduction_offset_eV and alignment that aren't known to be sound are left out."}, "run_times": ["structure search with the learned potential PET-MAD and D3 (276 atoms): 1,469 s on 16 vCPUs (AMD EPYC).", "r²SCAN+rVV10 potentials and edges of a bulk crystal in our DFT code, 2 runs (4 to 24 atoms): 5 to 10 s each on 16 vCPUs (AMD EPYC, Intel Xeon).", "HSE06 band edges of a bulk crystal in our DFT code, 2 runs (4 to 24 atoms): 8 to 25 s each on 16 vCPUs (AMD EPYC, Intel Xeon).", "r²SCAN+rVV10 relaxation of a slab in our DFT code, 3 runs (84 to 276 atoms): 92 to 1,924 s each on 16 vCPUs (AMD EPYC).", "r²SCAN+rVV10 single point of a slab in our DFT code, 3 runs (84 to 276 atoms): 45 to 375 s each on 16 vCPUs (AMD EPYC).", "HSE06 band edges of TlSbTe₂, at listed points and over the zone, in our DFT code (4 atoms): 15 s on 16 vCPUs (AMD EPYC).", "HSE06 band edges of TlSbTe₂ over the zone, without and with spin–orbit coupling, each started from r²SCAN, in our DFT code (4 atoms): 161 s on 16 vCPUs (Intel Xeon).", "HSE06 band edges of Te₃SeO₈, at listed points and over the zone, in our DFT code (24 atoms): 30 s on 16 vCPUs (AMD EPYC)."]}